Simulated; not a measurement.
{"material": "Fm-3m Au(110) on Fddd SrN₆(011)", "family": "metals on semiconductors and insulators", "design": {"substrate": "SrN6", "film": "Au", "fit": 1}, "method": "One abrupt interface between two stoichiometric slabs in vacuum, at 0 K, with the film strained to the substrate. Indices are on the axes of each space group's standard setting. Each crystal was relaxed beforehand in r²SCAN+rVV10 in VASP. The learned potential PET-MAD ranked its faces and endings, and with D3 chose the arrangement, and but for magnetic metals and some other magnets set the film's thinning and inner displacements and each slab's far face, which DFT holds as they are. r²SCAN+rVV10 in our DFT code (PAW, 480 eV, dipole correction) relaxed up to 6 Å on each side of the interface, and the same atoms of each slab alone, for up to three pairs of endings. The values are those of the pair with the highest work of separation less the cost of its two cuts, which is the potential's less what the bare slabs gain in DFT. Band edges are those of the unstrained bulk crystals in HSE06, plus any spin–orbit shift from r²SCAN in VASP, lined up by the atoms' potentials in each slab's middle, and followed to the interface along any field there.", "check_against_measurements": {"summary": "The barriers were compared with published measurements on 249 pairs, whatever face was measured and with a pair's two barriers related by its measured gap, and were 0.45 eV off for electrons and 0.53 for holes (root mean square), with the largest misses on wide gaps. Their differences between two substrates under one metal beat predicting none, though for electrons only narrowly without the gaps of over 5 eV, but those between two metals on one substrate didn't: they were 0.44 eV off against 0.38, though 70% of those measured at 0.2 eV or more had the right sign. The works were compared with those of 62 pairs, mostly from liquid drops on ceramics or glass and then raised by 28% (the median by which the solid metals' calculated surface energies exceed their liquids' measured surface tensions), and were 0.76 J/m² too high on average, most of all on nitrides, SiC and diamond, and their differences were worse than predicting none (1.04 against 0.54 J/m²). The dipole is unchecked. Where two metals' barriers were calculated to differ by 0.65 eV or more, the measured difference was typically a third of that, so a ranking of metals is the calculation's, and may not hold in real contacts. The 25 electron barriers that were calculated at 0.6 eV or less, with 1.5 eV or more for holes, were 0.5 eV too low on average. About a fifth of the library was added after this comparison: most of its magnets, ordered alloys and semimetals, every crystal of over 24 atoms, and those with Pr, Nd or a noble gas. Eleven electron barriers with those metals, seven of them Cr's, were then 0.77 eV off, or 0.43 without Cr on BN, which was 2.2 eV too low. Three more were stopped unfinished.", "properties": {"electron barrier": {"bar": "missed, with an error in a change of substrate of 0.63 eV, against a bar of 0.40 and 1.31 for predicting no change", "least_change_taken_as_resolved": "0.65 eV"}, "hole barrier": {"bar": "missed, with an error in a change of substrate of 0.80 eV, against a bar of 0.40 and 1.71 for predicting no change", "least_change_taken_as_resolved": "0.8 eV"}}, "failed": {"a barrier's change between two metals on one substrate": "an error of 0.44 eV, against a bar of 0.40 and 0.38 for predicting no change", "work of separation": "an error in a change of 1.04 J/m², against a bar of 0.45 and 0.54 for predicting no change"}}, "known_limit": "Against measurements of liquid metals on crystals with a gap, this method's works of separation did worse than predicting no change. They are those of ideal, clean faces, and can be many times the measured ones, above all on diamond, SiC and nitrides. Our DFT code often warns that a k-mesh, which is shifted off Γ, lacks the crystal's symmetry. For 107 bulk crystals with that warning, the HSE06 gaps were within 0.1 eV of VASP's. Its effect on the slabs is untested.", "warnings": ["Nothing tests how far the two crystals would react in time, or whether this interface could be grown. Other faces, endings or oxygen contents can give very different values."], "substrate": {"formula": "SrN6", "space_group": "Fddd", "lattice_lengths_A": [6.105, 11.567, 11.611], "face": "(011)", "cells_in_the_ending": 1, "outer_planes_before_relaxing": "N₂, N₂ at 0.5 Å, N₂ at 1.1 Å, Sr₂ at 1.6 Å", "on_the_relaxed_bare_face": "each element's outermost atom lies at a depth of 0.0 Å for N and 1.5 Å for Sr", "hse06_gap_eV": 4.91, "r2scan_rvv10_gap_without_spin_orbit_coupling_eV": 4.04, "spin_orbit_coupling_included": true, "bare_ionisation_energy_eV": 7.14, "bare_electron_affinity_eV": 2.22}, "film": {"formula": "Au", "space_group": "Fm-3m", "lattice_lengths_A": [4.112, 4.112, 4.112], "face": "(110)", "cells_in_the_ending": 1, "outer_planes_before_relaxing": "Au, Au at 1.5 Å, Au at 2.9 Å", "note": "The lattice lengths are the unstrained crystal's, and the bare levels the strained film's.", "bare_work_function_eV": 4.9}, "fit": "4 cells of Au(110) on 1 of SrN₆(011), with [1-10] along [100], in 50.0 Å² and 102 atoms; the film is strained by +5.0% and −0.3% in the plane and −2.5% along its normal", "values": {"electron_barrier_eV": 1.99, "hole_barrier_eV": 2.93, "work_of_separation_J_per_m2": 0.53, "shortest_distance_across_A": 2.29, "interface_dipole_eV": 0.69}, "standard_errors": {}, "definitions": {"electron_barrier_eV": "The substrate's conduction edge less the Fermi level.", "hole_barrier_eV": "The Fermi level less the substrate's valence edge.", "work_of_separation_J_per_m2": "The energy to part the interface into two relaxed slabs, with the film still strained.", "shortest_distance_across_A": "The shortest distance between an atom of the substrate and one of the film.", "interface_dipole_eV": "How far joining raises the film's levels against the substrate's, from where a common vacuum level puts them."}, "search": ["the learned potential PET-MAD, with D3's dispersion, relaxed 32 placings, and has a work of separation of 0.51 J/m² for this one", "SrN₆ ends, before relaxing and in one cell of its face, in N₂, N₂ at 0.5 Å, N₂ at 1.1 Å, Sr₂ at 1.6 Å"], "other_endings": [], "bonding": "shortest distance across 2.29 Å (Au–N, the film's atom first); contacts within 1.17 times their covalent radii and 0.7 Å of both atoms' shortest: Au–N 4.0 per nm² at 2.29 Å, Au–Sr 4.0 per nm² at 3.62 Å", "structure": {"cell_A": [[6.105, 0.0, 0.0], [0.0, 8.195, 0.0], [0.0, 0.0, 44.8]], "symbols": "N N N N N N Sr Sr N N N N N N N N N N N N Sr Sr N N N N N N N N N N N N Sr Sr N N N N N N N N N N N N Sr Sr N N N N N N N N N N N N Sr Sr N N N N N N Au Au Au Au Au Au Au Au Au Au Au Au Au Au Au Au Au Au Au Au Au Au Au Au Au Au Au Au Au Au Au Au", "substrate_atoms": 70, "positions_from_the_learned_potential_A": [[0.57, 3.42, 6.77], [0.95, 7.52, 6.79], [1.55, 2.92, 7.12], [6.08, 7.01, 7.13], [2.57, 2.42, 7.49], [5.06, 6.51, 7.5], [4.59, 3.97, 8.26], [3.03, 8.06, 8.26], [5.19, 1.39, 8.75], [2.43, 5.48, 8.75], [6.1, 0.88, 9.28], [1.53, 4.98, 9.28], [0.91, 0.36, 9.8], [0.62, 4.45, 9.8], [3.69, 7.64, 10.81], [3.94, 3.55, 10.81], [4.58, 7.1, 11.34], [3.05, 3.01, 11.34], [5.47, 6.59, 11.9], [2.16, 2.49, 11.9], [1.53, 8.15, 12.36], [6.1, 4.05, 12.36], [2.16, 5.61, 12.83], [5.47, 1.51, 12.83], [3.05, 5.08, 13.39], [4.58, 0.98, 13.39], [3.94, 4.52, 13.92], [3.69, 0.42, 13.92], [0.64, 3.6, 14.9], [0.89, 7.69, 14.9], [1.53, 3.04, 15.44], [6.1, 7.14, 15.44], [2.41, 2.51, 15.99], [5.22, 6.6, 15.99], [4.58, 4.07, 16.46], [3.05, 8.16, 16.46], [5.22, 1.53, 16.92], [2.41, 5.63, 16.92], [6.1, 1.0, 17.48], [1.53, 5.09, 17.48], [0.89, 0.44, 18.02], [0.64, 4.54, 18.02], [3.69, 7.71, 19.0], [3.94, 3.61, 19.0], [4.58, 7.15, 19.53], [3.05, 3.05, 19.53], [5.47, 6.62, 20.09], [2.16, 2.52, 20.09], [1.53, 8.18, 20.56], [6.1, 4.08, 20.56], [2.16, 5.63, 21.05], [5.47, 1.53, 21.04], [3.06, 5.12, 21.6], [4.57, 1.03, 21.6], [3.95, 4.58, 22.13], [3.68, 0.49, 22.13], [0.61, 3.65, 23.15], [0.9, 7.76, 23.15], [1.53, 3.15, 23.68], [6.1, 7.25, 23.67], [2.44, 2.67, 24.23], [5.18, 6.76, 24.22], [4.58, 4.21, 24.64], [3.04, 0.11, 24.64], [5.1, 1.68, 25.33], [2.52, 5.78, 25.33], [6.06, 1.13, 25.72], [1.56, 5.24, 25.72], [0.89, 0.55, 26.12], [0.63, 4.65, 26.12], [5.33, 1.96, 38.03], [3.8, 4.01, 36.85], [5.33, 1.96, 35.27], [3.8, 4.01, 33.9], [5.34, 1.96, 32.46], [3.81, 4.03, 31.11], [5.32, 1.98, 29.55], [3.8, 4.03, 28.34], [5.33, 6.06, 38.03], [3.8, 8.11, 36.85], [5.33, 6.06, 35.27], [3.8, 8.11, 33.9], [5.34, 6.06, 32.46], [3.8, 8.13, 31.11], [5.32, 6.08, 29.54], [3.82, 8.13, 28.34], [2.28, 1.96, 38.03], [0.75, 4.01, 36.85], [2.27, 1.96, 35.27], [0.75, 4.01, 33.9], [2.26, 1.97, 32.46], [0.75, 4.01, 31.03], [2.3, 1.99, 29.54], [0.74, 4.01, 28.29], [2.28, 6.06, 38.03], [0.75, 8.11, 36.85], [2.27, 6.06, 35.27], [0.75, 8.11, 33.9], [2.26, 6.06, 32.46], [0.75, 8.11, 31.03], [2.29, 6.08, 29.56], [0.77, 8.11, 28.29]], "relaxed_positions_A": [[0.57, 3.42, 6.77], [0.95, 7.52, 6.79], [1.55, 2.92, 7.12], [6.08, 7.01, 7.13], [2.57, 2.42, 7.49], [5.06, 6.51, 7.5], [4.59, 3.97, 8.26], [3.03, 8.06, 8.26], [5.19, 1.39, 8.75], [2.43, 5.48, 8.75], [6.1, 0.88, 9.28], [1.53, 4.98, 9.28], [0.91, 0.36, 9.8], [0.62, 4.45, 9.8], [3.69, 7.64, 10.81], [3.94, 3.55, 10.81], [4.58, 7.1, 11.34], [3.05, 3.01, 11.34], [5.47, 6.59, 11.9], [2.16, 2.49, 11.9], [1.53, 8.15, 12.36], [6.1, 4.05, 12.36], [2.16, 5.61, 12.83], [5.47, 1.51, 12.83], [3.05, 5.08, 13.39], [4.58, 0.98, 13.39], [3.94, 4.52, 13.92], [3.69, 0.42, 13.92], [0.64, 3.6, 14.9], [0.89, 7.69, 14.9], [1.53, 3.04, 15.44], [6.1, 7.14, 15.44], [2.41, 2.51, 15.99], [5.22, 6.6, 15.99], [4.58, 4.07, 16.46], [3.05, 8.16, 16.46], [5.22, 1.53, 16.92], [2.41, 5.63, 16.92], [6.1, 1.0, 17.48], [1.53, 5.09, 17.48], [0.89, 0.44, 18.02], [0.64, 4.54, 18.02], [3.69, 7.71, 19.0], [3.94, 3.61, 19.0], [4.58, 7.15, 19.53], [3.05, 3.05, 19.53], [5.47, 6.62, 20.09], [2.16, 2.52, 20.09], [1.53, 8.18, 20.56], [6.1, 4.08, 20.56], [2.17, 5.65, 21.02], [5.46, 1.55, 21.02], [3.06, 5.13, 21.59], [4.57, 1.04, 21.59], [3.95, 4.6, 22.14], [3.68, 0.5, 22.14], [0.61, 3.66, 23.11], [0.91, 7.76, 23.11], [1.52, 3.15, 23.64], [6.11, 7.25, 23.64], [2.42, 2.66, 24.19], [5.2, 6.76, 24.19], [4.57, 4.22, 24.69], [3.05, 0.13, 24.69], [5.1, 1.72, 25.28], [2.52, 5.81, 25.28], [6.06, 1.15, 25.66], [1.57, 5.25, 25.66], [0.88, 0.56, 26.06], [0.64, 4.66, 26.06], [5.33, 1.92, 37.93], [3.81, 3.97, 36.75], [5.33, 1.92, 35.17], [3.8, 3.97, 33.8], [5.33, 1.91, 32.34], [3.81, 3.97, 31.0], [5.31, 1.9, 29.45], [3.82, 3.96, 28.22], [5.33, 6.02, 37.93], [3.81, 8.07, 36.75], [5.33, 6.02, 35.17], [3.8, 8.07, 33.8], [5.34, 6.02, 32.34], [3.8, 8.07, 31.0], [5.31, 6.04, 29.44], [3.8, 8.06, 28.22], [2.28, 1.92, 37.93], [0.75, 3.97, 36.75], [2.28, 1.92, 35.17], [0.75, 3.97, 33.8], [2.27, 1.92, 32.34], [0.75, 3.96, 30.96], [2.3, 1.94, 29.44], [0.71, 3.94, 28.23], [2.28, 6.02, 37.93], [0.75, 8.07, 36.75], [2.28, 6.02, 35.17], [0.75, 8.07, 33.8], [2.28, 6.01, 32.34], [0.76, 8.05, 30.96], [2.31, 5.99, 29.45], [0.8, 8.04, 28.23]], "largest_force_eV_per_A": 0.077}, "run_times": ["structure search with the learned potential PET-MAD and D3 (102 atoms): 287 s on 16 vCPUs (AMD EPYC).", "r²SCAN+rVV10 potentials and edges of a bulk crystal in our DFT code (14 atoms): 7 s on 16 vCPUs (AMD EPYC).", "HSE06 band edges of a bulk crystal in our DFT code (14 atoms): 13 s on 16 vCPUs (AMD EPYC).", "r²SCAN+rVV10 relaxation of a slab in our DFT code, 3 runs (32 to 102 atoms): 52 to 429 s each on 16 vCPUs (AMD EPYC, Intel Xeon).", "r²SCAN+rVV10 single point of a slab in our DFT code, 3 runs (32 to 102 atoms): 34 to 276 s each on 16 vCPUs (AMD EPYC, Intel Xeon)."]}